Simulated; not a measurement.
{"reaction": "InF3 + CH3SH → In(CH3S)F2 + HF", "what": "Protolysis in the gas: the CH3S of CH3SH takes the place of F on In, and that leaves with its H.", "about": "One reaction of two uncharged molecules in the gas. The first is a precursor for atomic layer or chemical vapour deposition, a fragment of one or the product of its earlier exchanges, and the other a co-reactant, etchant, by-product or radical that it may meet. Such reactions run where doses overlap, and are only analogues of those on a surface. The reaction was listed by rule, so the same pair may react faster in another way, and its molecules may never have been made. Each is taken as a monomer, though some, such as BH3 and many of Al's, dimerise. Formulas show which atoms are joined, and no multiple bonds.", "method": {"program": "PySCF 2.15.1, in Gaussian basis sets with density fitting. Elements beyond Kr have scalar-relativistic core potentials, and lighter ones no relativity.", "search": "The learned potential OrbMol-v2 searched each molecule's shapes, conformers and spins. It sought the path from random guesses with the bonds half made, and by drawing the free molecules together, and followed each saddle down on both sides. Isomers of one complex are taken to interconvert freely.", "structures": "The lowest few forms of each molecule and the lowest path's saddles were relaxed in ωB97X-D3(BJ), in def2-TZVP with def2-SVP on C and H. So were that path's intermediates, and the reactants' complex and the deepest one where the potential binds them by over 34 kJ/mol, in one whole spin. That functional also gave the harmonic vibrations (by finite differences), the dipoles, the Mayer bond orders and the Hirshfeld charges, whose free atoms are spherical, spin-restricted Hartree–Fock ones.", "energies": "Single points on those structures in def2-TZVPD, with no counterpoise correction. ωB97M-V is the main method, and each molecule has the spin that is lowest in it. Open shells are unrestricted, and so is a singlet saddle, pair's complex or molecule with a partly filled d shell, where ωB97X-D3(BJ) finds that lower. Those states were tested for stability only in that functional, from which the others start. The d⁰ molecules of Cr, Ru and Os were tested too, unless a doubt says otherwise, but are taken as open shells only where all four functionals prefer that by 8 kJ/mol or more, since exact exchange favours it. Other singlet molecules are restricted and untested. r²SCAN has no exact exchange, and usually puts barriers too low. Spin–orbit coupling is left out, but for the levels of free O, OH and halogen atoms, which are from separate first-order PBE0 runs in our DFT code.", "CCSD(T)": "On restricted Hartree–Fock orbitals with a frozen core, in def2-TZVPP, plus MP2's change on going to def2-QZVPP. It isn't extrapolated to a complete basis. Transition metals' outer s and p shells, and the d shells of Ga to Br and In to I, are correlated in these valence bases with no counterpoise correction, which overbinds their saddles and complexes (by up to 26 kJ/mol, or 39%, in a few tests in MP2).", "thermal_terms": "Ideal gases at 1 bar, of rigid rotors with unscaled harmonic vibrations, each in one conformer. The entropy of modes under about 100 cm⁻¹ is damped by Grimme's formula. All the methods share these terms.", "rates": "Transition-state theory from the free reactants over each saddle, with Eckart's tunnelling. That is in series with their meeting, as hard spheres 5 Å across, and with the products' parting, by detailed balance with such a meeting (or for a single product, with its falling apart at kT/h). They're forward rates, in the limit of high pressure, with any complex in a steady state. An error of 10 kJ/mol changes one eightfold at 300 °C. The shared entropies' error can be tenfold too, and isn't in the spread."}, "known_errors": ["Against measurements on small molecules, ωB97M-V missed three of our five marks. Its reaction enthalpies are off by 7 kJ/mol on average (8%) in 27 cases with no transition metal, which passed, and by 20 (24%) in 14 with one, which missed. Its 16 rates of abstraction are off threefold on average, which passed. Its 12 other rates are off twentyfold, and their changes between like cases by 106%, which missed. The worst are its only two of transition metals: Ti(NMe2)4 with NH3 is ten million times too slow, for no known reason, and Fe(CO)4 with H2, which changes spin, 20,000 times too fast. Its 20 activation energies are off by 7 kJ/mol (42%), which missed. In that order CCSD(T), which lacks that Ti case, is off by 6%, 16%, elevenfold, eightfold and 21%. Four more cases have no calculated rate. Nearly all the rates are of silanes and germanes, and none is of Mo, W, Ru, Rh or Ir, nor of an exchange between centres, a silylation, an addition to an oxo or a transfer of O.", "In 47 random cases with a rate, most of them small, a separate search from other random starts gave one over ten times higher in 1 (2%), by 300,000 times, and over ten times lower in 2.", "DFT refines only the potential's lowest saddle for a stage, unless that fails. "], "molecules": {"InF3": {"spin": "singlet", "reacting_bonds": ["In–F 1.92 Å, order 0.91"], "charges_e": ["In +0.99"], "dipole_D": 0.01, "symmetry_number": 6}, "CH3SH": {"spin": "singlet", "reacting_bonds": ["H–S 1.34 Å, order 0.98"], "dipole_D": 1.59, "symmetry_number": 1}, "In(CH3S)F2": {"spin": "singlet", "reacting_bonds": ["In–S 2.32 Å, order 1.18"], "charges_e": ["In +0.77"], "dipole_D": 3.5, "symmetry_number": 1}, "HF": {"spin": "singlet", "reacting_bonds": ["H–F 0.93 Å, order 0.97"], "dipole_D": 1.9, "symmetry_number": 1}}, "reaction_enthalpy_at_298_K_kJ_mol": {"ωB97M-V": -44.2, "PW6B95-D3(BJ)": -49.1, "PBE0-D3(BJ)": -53.3, "r²SCAN-D4": -44.7, "CCSD(T)": -49.3, "range": "9.1 kJ/mol, 19% of their mean size", "signs": "agree"}, "of_which_zero_point_kJ_mol": 1.1, "reaction_entropy_at_298_K_J_mol_K": -9.5, "ωB97M-V_reaction_free_energy_at_1_bar_kJ_mol": {"100 °C": -40.1, "200 °C": -38.4, "300 °C": -36.7, "400 °C": -35.0}, "paths": [{"whole_spin": "singlet", "tries": 192, "path": "The lowest found. A lower one may exist.", "stages": [{"saddle_between": "the reactants' complex and the products' complex, by descents in DFT", "imaginary_mode_cm-1": "837i", "enthalpy_over_the_free_reactants_at_298_K_kJ_mol": {"ωB97M-V": -65.1, "PW6B95-D3(BJ)": -66.7, "PBE0-D3(BJ)": -77.9, "r²SCAN-D4": -84.0, "CCSD(T)": -65.6, "range": "18.9 kJ/mol, 26% of their mean size", "signs": "agree"}, "of_which_zero_point_kJ_mol": -1.5, "entropy_at_298_K_J_mol_K": -154.3, "parting": ["In–F 2.13 Å, order 0.45", "H–S 1.58 Å, order 0.58"], "forming": ["In–S 2.46 Å, order 0.74", "H–F 1.24 Å, order 0.35"], "charge_on_the_first_reactants_atoms_e": -0.19, "structure_Å": "In 0.00 0.00 0.00; F 0.30 -0.87 -1.70; F -0.86 1.74 0.07; F 1.78 0.08 1.17; C -1.19 0.13 3.04; H -0.84 1.11 2.71; H -2.27 0.06 2.89; H -0.95 -0.02 4.10; S -0.39 -1.22 2.11; H 1.05 -0.58 1.92"}], "lowest_complexes_found": [{"what": "the reactants' complex", "enthalpy_over_the_free_reactants_at_298_K_kJ_mol": {"ωB97M-V": -103.8, "PW6B95-D3(BJ)": -102.4, "PBE0-D3(BJ)": -105.6, "r²SCAN-D4": -109.3, "range": "6.9 kJ/mol, 7% of their mean size", "signs": "agree"}, "entropy_at_298_K_J_mol_K": -141.2, "parting": ["In–F 1.96 Å, order 0.80", "H–S 1.34 Å, order 0.94"], "forming": ["In–S 2.58 Å, order 0.49", "H–F 3.11 Å, order 0.00"], "charge_on_the_first_reactants_atoms_e": -0.36}]}], "rates": {"°C": [100, 200, 300, 400], "log10_rate_constant_cm3_per_molecule_and_s": {"ωB97M-V": [-9.4, -9.4, -9.4, -9.5], "PW6B95-D3(BJ)": [-9.4, -9.4, -9.4, -9.5], "PBE0-D3(BJ)": [-9.4, -9.4, -9.4, -9.3], "r²SCAN-D4": [-9.4, -9.4, -9.4, -9.3], "CCSD(T)": [-9.4, -9.4, -9.4, -9.5], "range": [0.0, 0.0, 0.0, 0.2]}, "ωB97M-V_log10_chance_per_collision": [0.0, 0.0, 0.0, -0.2], "ωB97M-V_limited_at_300_°C_by": "the reactants' meeting, so this is only a ceiling, and the need to line up can make the real rate far lower", "ωB97M-V_tunnelling_factor_at_the_highest_saddle": [1.0, 1.0, 1.0, 1.0]}, "doubts": ["Some of these results are doubtful; see the notes after them."], "notes_on_the_results": {"doubts": ["Its highest saddle lies below the free reactants in electronic energy, where transition-state theory overstates the rate. No barrier was sought on the way into the complex before it."]}, "run_times": ["search over shapes, conformers and spins, with the learned potential OrbMol-v2, 4 runs (2 to 8 atoms): 12 to 27 s each on 4 vCPUs (AMD EPYC).", "ωB97X-D3(BJ) relaxations and vibrations, and single points in four functionals, in PySCF, 3 runs (2 to 6 atoms): 10 to 51 s each on 4 vCPUs (AMD EPYC).", "ωB97X-D3(BJ) relaxations and vibrations, and single points in four functionals, in PySCF (8 atoms): 452 s on 8 vCPUs (AMD EPYC).", "search for a reaction's path, with the learned potential OrbMol-v2, 2 runs (10 atoms): 127 to 254 s each on 16 vCPUs (AMD EPYC, Intel Xeon).", "ωB97X-D3(BJ) saddle search and vibrations, and single points in four functionals, in PySCF (10 atoms): 954 s on 8 vCPUs (Intel Xeon).", "ωB97X-D3(BJ) relaxation of a complex, its vibrations, and single points in four functionals, in PySCF (10 atoms): 338 s on 8 vCPUs (Intel Xeon).", "CCSD(T) in a triple-zeta basis, and MP2 in that and a quadruple-zeta one, in PySCF (10 atoms): 1,471 s on 16 vCPUs (AMD EPYC).", "CCSD(T) in a triple-zeta basis, and MP2 in that and a quadruple-zeta one, in PySCF, 3 runs (2 to 6 atoms): 4 to 72 s each on 4 vCPUs (AMD EPYC).", "CCSD(T) in a triple-zeta basis, and MP2 in that and a quadruple-zeta one, in PySCF (8 atoms): 568 s on 8 vCPUs (Intel Xeon)."]}